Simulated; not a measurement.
{"property": "local vibrational modes of a defect", "host": "wurtzite GaN", "formula": "GaN", "defect": "a vacancy of Ga paired with an interstitial H", "symbol": "v_Ga–H_i", "charge": "-2", "space_group_of_the_host": "P6_3mc", "series": ["Local modes of an interstitial H paired with another defect, in wurtzite GaN", "Local modes of v_Ga–H_i in wurtzite GaN, by charge", "Local modes of v_Ga–H_i(-2) across hosts"], "method": "Every value is calculated by DFT, and not measured, in the plane-wave PAW program VASP 6.6.1, and is in the meta-GGA r²SCAN unless it's under another method's name. The cell has 72 sites, on the lattice of r²SCAN in our DFT code, with one mean-value k-point, a cutoff of 500 eV and the PAW files Ga_d_GW, H_GW and N_GW_new. Its charge has a uniform background, and its forces no correction for that. Each run began with a rough one in PBEsol, from neutral atoms, whose mismatch in charge can set off a BRMIX warning there. The form and spin that it starts from were the lowest at this charge in HSE06, in a search of many sites, shapes and spins in our DFT code, on an earlier build, in which this charge is stable for some Fermi levels. That leaves out states whose carrier spreads into the host's bands. Such a search misses a lower form in about 4% of cases. r²SCAN relaxed that start, and moved the light atom (H#1) by ±0.02 Å along three axes. The other force constants began as the perfect supercell's in r²SCAN, with guessed springs for new bonds. Those that a local mode needs were then calculated, by further moves along it, until at least 95% of it lay along calculated moves. That analysis is by our own code. To compare methods, the screened hybrid HSE06 and the GGAs PBEsol and RPBE were each set to relax the defect in that cell, and to move it there along the highest of those modes, up to three (only the highest of a degenerate set), allowing for a small change in their shape. All keep that one lattice. Each method's own would change its values. A stretch's anharmonic levels solve Schrödinger's equation on r²SCAN's curve along that mode alone. That leaves out its coupling to bends, rotation and the neighbours' own motion, which matters most for H between two atoms or in a strong hydrogen bond. There is no dispersion term, spin–orbit coupling, temperature or zero-point expansion of the lattice.", "lab_check": "For modes of H, r²SCAN passed a check against 43 measured lines, mostly stretches, in Si, Ge, III–V and II–VI compounds and oxides. Taking the anharmonic fundamental where one is given, it was 3.3% off on average and 12% at worst, and its changes between defects in one host were 15% off, with the right sign in all 61 that were over 3%. Ten of those stretches have only a harmonic value, which was 5% too high on average. With the same anharmonic shifts, HSE06 was about 4% off (mostly too high), PBEsol 6% (mostly too low) and RPBE 3%. Over both H and heavier atoms, 45 isotope shifts were 4.6% off. Most of the measured lines were read in abstracts, reviews and tables, and no mode in a gap of the host's bands was among them.", "known_error": "In 95 defects in oxides, nitrides and other crystals with wide gaps, a cell of about twice this size changed local modes by 0.5% on average and 2.6% at most, but for one that relaxed otherwise. A 2×2×2 k-mesh changed those of about 120 defects by 0.2% on average and 3% at most. Harder PAW files at 950 eV changed 115 defects' modes by 0.5% on average and 7% at most. Moving every atom changed three defects' by at most 0.2%. A mode near a band's edge can count as local in one cell and not in another, and one can be missed if it's weakly localised, above all in a gap, or if it lies mostly on a displaced neighbour. Under 1,000 cm⁻¹ HSE06's values, which come from its forces, are now and then rough. ", "definitions": "A local mode here lies outside the perfect crystal's phonon bands (over 1% above their top, or in a gap and 2.5% clear of them), and has at least 30% of its kinetic energy on the light atoms and their neighbours. The defect's other atoms may have modes of their own, which are given apart, and only where they were calculated and lie over 2% above the bands. The point group is that of the atoms within about 3 Å of the defect, to 0.05 Å. Modes that it makes degenerate are given as one, at their mean, since the cell's shape and its k-points can split them, and can lower the point group too. Wavenumbers are harmonic unless they're called anharmonic, and are for each element's commonest isotope. Whether a mode shows in infrared absorption or Raman scattering isn't calculated. A light atom's force constants and own wavenumbers are with every other atom held, along its three principal axes, and aren't lines of a spectrum. Its quartiles are those of the wavenumbers among which its kinetic energy along that axis is shared once all atoms move. Inside the host's bands these are rough, since they rest mostly on the perfect crystal's force constants, and are no sharp lines. A small v is a vacancy.", "structure_in_r²SCAN": {"shape": "One H lies between the sites, with 1 N at 1.03 Å. A 4-fold site of Ga is empty, 0.96 Å from the H.", "point_group": "Cs", "atoms_Å": {"H#1": "0.000 0.000 0.000", "N#2": "-0.844 -0.488 -0.342", "N#3": "0.772 2.389 -0.364"}, "largest_force_left_eV/Å": 0.003}, "electrons_in_r²SCAN": {"net_spin_μB": 0, "least_gap_within_one_spin_at_the_k_point_eV": 2.84, "energies_of_other_net_spins_above_it_unrelaxed_eV": {"2 μB": 2.94}}, "top_of_the_host's_phonon_bands_in_r²SCAN": "742 cm⁻¹, from the force constants of a perfect cell of 156 sites. Those lack the long-range field of the longest longitudinal optical waves, which may lie higher, or in a gap. Without that field a gap among the optical bands can also close, and a mode in it then isn't listed.", "local_modes": [{"r²SCAN_wavenumber_cm⁻¹": 3238, "degeneracy": 1, "lies": "336% above the host's phonon bands", "motion": "It mainly stretches N#2–H#1.", "shares_of_its_kinetic_energy": {"H#1": 0.93, "N#2": 0.07}, "moves_for_a_longest_of_1": {"H#1": "0.82 0.47 0.33", "N#2": "-0.06 -0.03 -0.02"}, "changes_of_bonds_with_those_moves": {"H#1–N#2": 1.07}, "direction_of_H#1's_move": "71° from the c axis", "isotopes_in_r²SCAN": [{"change": "D in place of H at H#1", "wavenumber_cm⁻¹": 2367, "shift_cm⁻¹": -871.7, "ratio_of_H's_to_D's": 1.368}, {"change": "¹⁵N in place of ¹⁴N at N#2", "wavenumber_cm⁻¹": 3231, "shift_cm⁻¹": -7.1}], "anharmonic_in_r²SCAN": {"fundamental_cm⁻¹": 3063, "change_from_the_harmonic_%": -5.4, "first_overtone_cm⁻¹": 5942, "fundamental_with_D_cm⁻¹": 2274, "ratio_of_H's_to_D's": 1.347, "change_in_N#2–H#1_in_Å_and_energy_in_eV": ["-0.268 2.545", "-0.134 0.445", "0.000 0.000", "0.134 0.243", "0.268 0.735", "0.402 1.261", "0.536 1.721"]}, "by_method_cm⁻¹": {"r²SCAN": 3238, "HSE06": 3302, "PBEsol": 3098, "RPBE": 3181}, "methods'_range_as_%_of_their_mean": 6.4}, {"r²SCAN_wavenumber_cm⁻¹": 1043, "degeneracy": 1, "lies": "41% above the host's phonon bands", "motion": "H#1 moves across its bond to N#2: a bend, or wag.", "shares_of_its_kinetic_energy": {"H#1": 0.9, "N#2": 0.08}, "moves_for_a_longest_of_1": {"H#1": "-0.33 -0.09 0.94", "N#2": "0.03 0.01 -0.08"}, "direction_of_H#1's_move": "20° from the c axis", "isotopes_in_r²SCAN": [{"change": "D in place of H at H#1", "no_value": "It then mixes with other modes, or no longer counts as local."}, {"change": "¹⁵N in place of ¹⁴N at N#2", "wavenumber_cm⁻¹": 1041, "shift_cm⁻¹": -2.8}], "by_method_cm⁻¹": {"r²SCAN": 1043, "HSE06": 1064, "PBEsol": 1004, "RPBE": 1020}, "methods'_range_as_%_of_their_mean": 5.8}, {"r²SCAN_wavenumber_cm⁻¹": 1030, "degeneracy": 1, "lies": "39% above the host's phonon bands", "motion": "H#1 moves across its bond to N#2: a bend, or wag.", "shares_of_its_kinetic_energy": {"H#1": 0.9, "N#2": 0.09}, "moves_for_a_longest_of_1": {"H#1": "-0.47 0.88 -0.08", "N#2": "0.04 -0.07 0.01"}, "direction_of_H#1's_move": "86° from the c axis", "isotopes_in_r²SCAN": [{"change": "D in place of H at H#1", "no_value": "It then mixes with other modes, or no longer counts as local."}, {"change": "¹⁵N in place of ¹⁴N at N#2", "wavenumber_cm⁻¹": 1027, "shift_cm⁻¹": -2.9}], "by_method_cm⁻¹": {"r²SCAN": 1030, "HSE06": 1053, "PBEsol": 998, "RPBE": 1012}, "methods'_range_as_%_of_their_mean": 5.3}, {"r²SCAN_wavenumber_cm⁻¹": 474, "degeneracy": 1, "lies": "in the gap between the host's phonon bands, from 342 to 538 cm⁻¹", "motion": "It's mostly a motion of other atoms, with under a tenth of its kinetic energy on H#1.", "shares_of_its_kinetic_energy": {"N#2": 0.7, "H#1": 0.05}, "moves_for_a_longest_of_1": {"H#1": "-0.80 -0.45 -0.38", "N#2": "-0.81 -0.46 -0.35", "N#3": "-0.01 0.06 -0.04"}, "isotopes_in_r²SCAN": [{"change": "D in place of H at H#1", "wavenumber_cm⁻¹": 463, "shift_cm⁻¹": -11.3, "ratio_of_H's_to_D's": 1.024}, {"change": "¹⁵N in place of ¹⁴N at N#2", "wavenumber_cm⁻¹": 463, "shift_cm⁻¹": -11.2}]}], "light_atoms_in_r²SCAN": [{"atom": "H#1", "neighbours_Å": {"N#2": 1.034}, "nearest_N_O_or_F_that_it_faces": "N#3, at 2.54 Å from it and 3.30 Å from N#2, with an angle of 130° at the H", "principal_axes": [{"axis": "-0.82 -0.47 -0.33", "force_constant_eV/Å²": 36.3, "own_wavenumber_cm⁻¹": 3131, "quartiles_cm⁻¹": [3240, 3240, 3240]}, {"axis": "-0.33 -0.09 0.94", "force_constant_eV/Å²": 3.76, "own_wavenumber_cm⁻¹": 1008, "quartiles_cm⁻¹": [1040, 1040, 1040]}, {"axis": "-0.47 0.88 -0.08", "force_constant_eV/Å²": 3.65, "own_wavenumber_cm⁻¹": 993, "quartiles_cm⁻¹": [1030, 1030, 1030]}], "harmonic_zero_point_energy_saved_by_D_meV": 91}], "bonds_by_method_Å": {"H#1–N#2": {"r²SCAN": 1.034, "HSE06": 1.03, "PBEsol": 1.049, "RPBE": 1.038}, "H#1···N#3": {"r²SCAN": 2.537, "HSE06": 2.571, "PBEsol": 2.525, "RPBE": 2.458}}, "host_crystal": {"primitive_cell_Å": ["3.1839 0.0000 0.0000", "-1.5920 2.7574 0.0000", "0.0000 0.0000 5.1846"], "supercell_matrices": {"72 sites": [[-2, 1, 1], [2, -1, 1], [3, 3, 1]]}}, "run_times": ["r²SCAN relaxation, force constants and local modes, in VASP, in the small cell (72 atoms): 2,060 s on 16 vCPUs (AMD EPYC).", "HSE06 relaxation and displacements, in VASP, in the small cell (72 atoms): 3,381 s on 32 vCPUs (AMD EPYC).", "PBEsol relaxation and displacements, in VASP, in the small cell (72 atoms): 643 s on 16 vCPUs (Intel Xeon).", "RPBE relaxation and displacements, in VASP, in the small cell (72 atoms): 521 s on 16 vCPUs (AMD EPYC).", "r²SCAN single point at another spin, in VASP, in the small cell (72 atoms): 363 s on 16 vCPUs (AMD EPYC)."]}